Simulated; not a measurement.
{"series": "Reactions of InH2(CH3) in the gas: exchange at In–CH3", "what_changes": "the other molecule", "about": "These values are gathered from the members' own records, and the series may have further members that aren't given here. A pair of members is compared in the methods that have both. The methods disagree on it if two put it in opposite orders, each by more than any stated margin, and it's otherwise too close to tell if one is within that margin. Signs are counted likewise. A percentage is null where the mean size is within the margin. Agreement between methods doesn't show that they're right.", "quantities": [{"quantity": "the reaction's enthalpy at 298 K, in kJ/mol", "methods_and_checks": ["Single points in def2-TZVPD in PySCF, on ωB97X-D3(BJ) structures (or in a few cases ωB97X-V's) that the learned potential OrbMol-v2 proposed, with harmonic thermal terms. Each is one reaction of free molecules in the gas, which was listed by rule, and the pair may react faster in another way. Against measurements on small molecules, ωB97M-V missed three of our five marks. Its reaction enthalpies are off by 7 kJ/mol on average (8%) in 27 cases with no transition metal, which passed, and by 20 (24%) in 14 with one, which missed. Its 16 rates of abstraction are off threefold on average, which passed. Its 12 other rates are off twentyfold, and their changes between like cases by 106%, which missed. The worst are its only two of transition metals: Ti(NMe2)4 with NH3 is ten million times too slow, for no known reason, and Fe(CO)4 with H2, which changes spin, 20,000 times too fast. Its 20 activation energies are off by 7 kJ/mol (42%), which missed. In that order CCSD(T), which lacks that Ti case, is off by 6%, 16%, elevenfold, eightfold and 21%. Four more cases have no calculated rate. Nearly all the rates are of silanes and germanes, and none is of Mo, W, Ru, Rh or Ir, nor of an exchange between centres, a silylation, an addition to an oxo or a transfer of O."], "members": [{"member": "InH2(CH3) + AlH3 → InH3 + AlH2(CH3)", "note": "Its own record has doubts.", "ωB97M-V": -25.5, "PW6B95-D3(BJ)": -24.1, "PBE0-D3(BJ)": -25.4, "r²SCAN-D4": -27.2}, {"member": "InH2(CH3) + BH3 → InH3 + BH2CH3", "ωB97M-V": -37.2, "PW6B95-D3(BJ)": -36.9, "PBE0-D3(BJ)": -39.5, "r²SCAN-D4": -39.8}, {"member": "InH2(CH3) + H2 → InH3 + CH4", "ωB97M-V": -38.4, "PW6B95-D3(BJ)": -38.4, "PBE0-D3(BJ)": -38.7, "r²SCAN-D4": -36.5}, {"member": "InH2(CH3) + SiH4 → InH3 + SiH3CH3", "ωB97M-V": -21.7, "PW6B95-D3(BJ)": -19.8, "PBE0-D3(BJ)": -21.8, "r²SCAN-D4": -21.7}], "agreement": {"margin": 4.0, "all methods": {"on_each_member's_sign": {"agree": 4, "disagree": 0}, "on_each_pair's_order": {"agree": 4, "disagree": 0, "too_close_to_tell": 2}}, "PW6B95-D3(BJ) against ωB97M-V": {"on_each_member's_sign": {"agree": 4, "disagree": 0}, "on_each_pair's_order": {"agree": 4, "disagree": 0, "too_close_to_tell": 2}, "mean_difference": 0.9, "mean_absolute_difference_as_percent_of_the_mean_size": 2.9, "mean_absolute_difference_in_changes_between_members_as_percent_of_their_mean_size": 11.0}, "PBE0-D3(BJ) against ωB97M-V": {"on_each_member's_sign": {"agree": 4, "disagree": 0}, "on_each_pair's_order": {"agree": 4, "disagree": 0, "too_close_to_tell": 2}, "mean_difference": -0.65, "mean_absolute_difference_as_percent_of_the_mean_size": 2.3, "mean_absolute_difference_in_changes_between_members_as_percent_of_their_mean_size": 12.0}, "r²SCAN-D4 against ωB97M-V": {"on_each_member's_sign": {"agree": 4, "disagree": 0}, "on_each_pair's_order": {"agree": 4, "disagree": 0, "too_close_to_tell": 2}, "mean_difference": -0.6, "mean_absolute_difference_as_percent_of_the_mean_size": 5.0, "mean_absolute_difference_in_changes_between_members_as_percent_of_their_mean_size": 24.6}}}, {"quantity": "the enthalpy of the fastest path's highest saddle over the free reactants at 298 K, in kJ/mol", "methods_and_checks": ["Single points in def2-TZVPD in PySCF, on ωB97X-D3(BJ) structures (or in a few cases ωB97X-V's) that the learned potential OrbMol-v2 proposed, with harmonic thermal terms. Each is one reaction of free molecules in the gas, which was listed by rule, and the pair may react faster in another way. Against measurements on small molecules, ωB97M-V missed three of our five marks. Its reaction enthalpies are off by 7 kJ/mol on average (8%) in 27 cases with no transition metal, which passed, and by 20 (24%) in 14 with one, which missed. Its 16 rates of abstraction are off threefold on average, which passed. Its 12 other rates are off twentyfold, and their changes between like cases by 106%, which missed. The worst are its only two of transition metals: Ti(NMe2)4 with NH3 is ten million times too slow, for no known reason, and Fe(CO)4 with H2, which changes spin, 20,000 times too fast. Its 20 activation energies are off by 7 kJ/mol (42%), which missed. In that order CCSD(T), which lacks that Ti case, is off by 6%, 16%, elevenfold, eightfold and 21%. Four more cases have no calculated rate. Nearly all the rates are of silanes and germanes, and none is of Mo, W, Ru, Rh or Ir, nor of an exchange between centres, a silylation, an addition to an oxo or a transfer of O."], "members": [{"member": "InH2(CH3) + H2 → InH3 + CH4", "ωB97M-V": 143.9, "PW6B95-D3(BJ)": 141.0, "PBE0-D3(BJ)": 127.8, "r²SCAN-D4": 123.5}, {"member": "InH2(CH3) + SiH4 → InH3 + SiH3CH3", "ωB97M-V": 125.4, "PW6B95-D3(BJ)": 119.9, "PBE0-D3(BJ)": 113.4, "r²SCAN-D4": 111.5}], "agreement": {"margin": 4.0, "all methods": {"on_each_member's_sign": {"agree": 2, "disagree": 0}, "on_each_pair's_order": {"agree": 1, "disagree": 0}}, "PW6B95-D3(BJ) against ωB97M-V": {"on_each_member's_sign": {"agree": 2, "disagree": 0}, "on_each_pair's_order": {"agree": 1, "disagree": 0}, "mean_difference": -4.2, "mean_absolute_difference_as_percent_of_the_mean_size": 3.1, "mean_absolute_difference_in_changes_between_members_as_percent_of_their_mean_size": 14.1}, "PBE0-D3(BJ) against ωB97M-V": {"on_each_member's_sign": {"agree": 2, "disagree": 0}, "on_each_pair's_order": {"agree": 1, "disagree": 0}, "mean_difference": -14.1, "mean_absolute_difference_as_percent_of_the_mean_size": 10.4, "mean_absolute_difference_in_changes_between_members_as_percent_of_their_mean_size": 22.2}, "r²SCAN-D4 against ωB97M-V": {"on_each_member's_sign": {"agree": 2, "disagree": 0}, "on_each_pair's_order": {"agree": 1, "disagree": 0}, "mean_difference": -17.2, "mean_absolute_difference_as_percent_of_the_mean_size": 12.7, "mean_absolute_difference_in_changes_between_members_as_percent_of_their_mean_size": 35.1}}}]}